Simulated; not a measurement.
{"material": "Fm-3m Fe₃Si(111) on R3m InSe(0001)", "family": "metals on semiconductors and insulators", "design": {"substrate": "InSe R3m", "film": "Fe3Si", "fit": 1}, "method": "One abrupt interface between two stoichiometric slabs in vacuum, at 0 K, with the film strained to the substrate. Indices are on the axes of each space group's standard setting. Each crystal was relaxed beforehand in r²SCAN+rVV10 in VASP. The learned potential PET-MAD ranked its faces and endings, and with D3 chose the arrangement, and but for magnetic metals and some other magnets set the film's thinning and inner displacements and each slab's far face, which DFT holds as they are. r²SCAN+rVV10 in our DFT code (PAW, 480 eV, dipole correction) relaxed up to 6 Å on each side of the interface, and the same atoms of each slab alone, for up to three pairs of endings. The values are those of the pair with the highest work of separation less the cost of its two cuts, which is the potential's less what the bare slabs gain in DFT. Band edges are those of the unstrained bulk crystals in HSE06, plus any spin–orbit shift from r²SCAN in VASP, lined up by the atoms' potentials in each slab's middle, and followed to the interface along any field there.", "check_against_measurements": {"summary": "The barriers were compared with published measurements on 249 pairs, whatever face was measured and with a pair's two barriers related by its measured gap, and were 0.45 eV off for electrons and 0.53 for holes (root mean square), with the largest misses on wide gaps. Their differences between two substrates under one metal beat predicting none, though for electrons only narrowly without the gaps of over 5 eV, but those between two metals on one substrate didn't: they were 0.44 eV off against 0.38, though 70% of those measured at 0.2 eV or more had the right sign. The works were compared with those of 62 pairs, mostly from liquid drops on ceramics or glass and then raised by 28% (the median by which the solid metals' calculated surface energies exceed their liquids' measured surface tensions), and were 0.76 J/m² too high on average, most of all on nitrides, SiC and diamond, and their differences were worse than predicting none (1.04 against 0.54 J/m²). The dipole is unchecked. Where two metals' barriers were calculated to differ by 0.65 eV or more, the measured difference was typically a third of that, so a ranking of metals is the calculation's, and may not hold in real contacts. The 25 electron barriers that were calculated at 0.6 eV or less, with 1.5 eV or more for holes, were 0.5 eV too low on average. About a fifth of the library was added after this comparison: most of its magnets, ordered alloys and semimetals, every crystal of over 24 atoms, and those with Pr, Nd or a noble gas. Eleven electron barriers with those metals, seven of them Cr's, were then 0.77 eV off, or 0.43 without Cr on BN, which was 2.2 eV too low. Three more were stopped unfinished.", "properties": {"electron barrier": {"bar": "missed, with an error in a change of substrate of 0.63 eV, against a bar of 0.40 and 1.31 for predicting no change", "least_change_taken_as_resolved": "0.65 eV"}, "hole barrier": {"bar": "missed, with an error in a change of substrate of 0.80 eV, against a bar of 0.40 and 1.71 for predicting no change", "least_change_taken_as_resolved": "0.8 eV"}}, "failed": {"a barrier's change between two metals on one substrate": "an error of 0.44 eV, against a bar of 0.40 and 0.38 for predicting no change", "work of separation": "an error in a change of 1.04 J/m², against a bar of 0.45 and 0.54 for predicting no change"}}, "known_limit": "Against measurements of liquid metals on crystals with a gap, this method's works of separation did worse than predicting no change. They are those of ideal, clean faces, and can be many times the measured ones, above all on diamond, SiC and nitrides. Our DFT code often warns that a k-mesh, which is shifted off Γ, lacks the crystal's symmetry. For 107 bulk crystals with that warning, the HSE06 gaps were within 0.1 eV of VASP's. Its effect on the slabs is untested.", "warnings": ["r²SCAN often makes a magnetic metal's moments too large, as it may Fe₃Si's.", "Nothing tests how far the two crystals would react in time, or whether this interface could be grown. Other faces, endings or oxygen contents can give very different values."], "caution": "Some of these results are doubtful; see the notes after them.", "substrate": {"formula": "InSe", "space_group": "R3m", "lattice_lengths_A": [4.022, 4.022, 25.297], "face": "(0001)", "cells_in_the_ending": 1, "outer_planes_before_relaxing": "Se, In at 1.3 Å", "on_the_relaxed_bare_face": "each element's outermost atom lies at a depth of 0.0 Å for Se and 1.3 Å for In", "hse06_gap_eV": 1.12, "r2scan_rvv10_gap_without_spin_orbit_coupling_eV": 0.8, "spin_orbit_coupling_included": true, "bare_ionisation_energy_eV": 5.68, "bare_electron_affinity_eV": 4.55}, "film": {"formula": "Fe3Si", "space_group": "Fm-3m", "lattice_lengths_A": [5.609, 5.609, 5.609], "face": "(111)", "cells_in_the_ending": 1, "outer_planes_before_relaxing": "Fe, Fe at 0.8 Å, Fe at 1.6 Å, Si at 2.4 Å", "on_the_relaxed_bare_face": "each element's outermost atom lies at a depth of 0.0 Å for Fe and 2.4 Å for Si", "note": "The lattice lengths are the unstrained crystal's, and the bare levels the strained film's.", "bare_work_function_eV": 3.82}, "fit": "1 cell of Fe₃Si(111) on 1 of InSe(0001), with [1-10] along [1-210], in 14.0 Å² and 28 atoms; the film is strained by +1.4% and +1.4% in the plane and −1.6% along its normal", "values": {"electron_barrier_eV": 0.84, "hole_barrier_eV": 0.29, "work_of_separation_J_per_m2": 1.75, "shortest_distance_across_A": 2.38, "interface_dipole_eV": -1.57}, "standard_errors": {"work_of_separation_J_per_m2": 0.07, "electron_barrier_eV": 0.06, "hole_barrier_eV": 0.06, "interface_dipole_eV": 0.2, "shortest_distance_across_A": 0.01}, "definitions": {"electron_barrier_eV": "The substrate's conduction edge less the Fermi level.", "hole_barrier_eV": "The Fermi level less the substrate's valence edge.", "work_of_separation_J_per_m2": "The energy to part the interface into two relaxed slabs, with the film still strained.", "shortest_distance_across_A": "The shortest distance between an atom of the substrate and one of the film.", "interface_dipole_eV": "How far joining raises the film's levels against the substrate's, from where a common vacuum level puts them.", "standard_errors": "Rough allowances for tied endings, a field in a slab, charge in r²SCAN's bands or a semimetal's gap on the k-mesh. They aren't statistical, and leave out the method's own error."}, "search": ["the learned potential PET-MAD, with D3's dispersion, relaxed 48 placings of 3 pairs of endings, and has a work of separation of 2.24 J/m² for this one", "InSe ends, before relaxing and in one cell of its face, in Se, In at 1.3 Å", "Fe₃Si ends, before relaxing and in one cell of its face, in Fe, Fe at 0.8 Å, Fe at 1.6 Å, Si at 2.4 Å", "the potential has no spin, and was given Cr in place of Fe", "in the search, magnetic Fe₃Si kept its bulk's structure throughout"], "other_endings": ["in the same DFT with Fe₃Si ending in Fe, Fe at 0.8 Å, Si at 1.6 Å, Fe at 2.4 Å, which ranks 0.01 J/m² behind: electron barrier 0.96 eV, hole barrier 0.16 eV, dipole −1.16 eV and work of separation 1.90 J/m², with a bare work function of 4.35 eV for Fe₃Si and Fe–Se nearest across (its joined cell's furthest atom, of Se, moved 4.01 Å; less sure, for charge in r²SCAN's own bands and a rearranged joined cell)", "another pair of endings ties with the first, in this ranking or in the potential's alone, so its values could have come first"], "bonding": "shortest distance across 2.38 Å (Fe–Se, the film's atom first); contacts within 1.17 times their covalent radii and 0.7 Å of both atoms' shortest: Fe–Se 28.6 per nm² at 2.38–2.68 Å", "magnetism": ["bulk Fe₃Si is ferromagnetic, with 2.1 to 2.6 µB on Fe and 6.5 µB for each formula unit, which came lowest from 10 collinear starts in VASP's r²SCAN before it was relaxed, by 89 meV for each magnetic atom; longer and non-collinear orders weren't tried, and the real crystal's may differ", "in our DFT code's spheres, which differ from VASP's, its magnetic atoms nearest the interface have 3.2 µB on Fe, against 3.1 µB on Fe at the bare face; inside the slab they have 2.2 µB on Fe", "with spins started as in the bulk, the joined cell has 28.9 µB, and its parts 28.4"], "moments_of_the_structures_atoms_bohr_magnetons": [0.0, 0.0, 0.0, 0.0, 0.0, 0.0, 0.0, 0.0, 0.01, 0.01, -0.0, 0.06, -0.13, 2.41, 2.72, 2.22, -0.09, 2.26, 2.66, 2.2, -0.09, 2.2, 2.69, 2.25, -0.07, 2.63, 2.64, 3.17], "structure": {"cell_A": [[4.022, 0.0, 0.0], [-2.011, 3.483, 0.0], [0.0, 0.0, 50.4]], "symbols": "Se In In Se Se In In Se Se In In Se Si Fe Fe Fe Si Fe Fe Fe Si Fe Fe Fe Si Fe Fe Fe", "substrate_atoms": 12, "positions_from_the_learned_potential_A": [[0.0, 0.01, 7.37], [0.0, 2.33, 8.65], [-0.0, 2.32, 11.44], [4.02, 0.0, 12.71], [-0.0, 2.32, 15.82], [2.01, 1.16, 17.09], [2.01, 1.16, 19.88], [0.0, 2.32, 21.15], [2.01, 1.16, 24.25], [-2.0, 3.48, 25.56], [0.12, 2.26, 27.75], [1.98, 1.19, 29.59], [-0.61, 2.69, 43.03], [3.41, 0.37, 42.23], [1.4, 1.53, 41.43], [-0.61, 2.69, 40.64], [3.41, 0.37, 39.84], [1.4, 1.53, 39.04], [-0.61, 2.69, 38.24], [3.41, 0.37, 37.45], [1.4, 1.53, 36.65], [-0.61, 2.69, 35.85], [3.41, 0.37, 35.06], [1.4, 1.53, 34.26], [-0.61, 2.69, 33.46], [3.41, 0.37, 32.67], [1.4, 1.53, 31.87], [-0.61, 2.69, 31.07]], "relaxed_positions_A": [[0.0, 0.01, 7.37], [0.0, 2.33, 8.65], [0.0, 2.32, 11.44], [4.02, 0.0, 12.71], [0.0, 2.32, 15.82], [2.01, 1.16, 17.09], [2.01, 1.16, 19.88], [0.0, 2.32, 21.15], [2.01, 1.16, 24.25], [-2.01, 3.48, 25.56], [-0.04, 2.34, 27.7], [1.98, 1.18, 29.65], [-0.04, 2.34, 43.18], [3.98, 0.02, 42.38], [1.97, 1.18, 41.58], [-0.04, 2.34, 40.79], [3.98, 0.02, 39.99], [1.97, 1.18, 39.19], [-0.04, 2.34, 38.39], [3.98, 0.02, 37.6], [1.97, 1.18, 36.8], [-0.04, 2.34, 35.98], [3.98, 0.02, 35.19], [1.97, 1.18, 34.39], [-0.04, 2.34, 33.57], [3.98, 0.02, 32.7], [1.98, 1.18, 32.03], [-0.03, 2.34, 30.99]], "largest_force_eV_per_A": 0.065}, "notes_on_the_results": {"warnings": ["The joined cell has rearranged, moving an atom of In in InSe by 2.4 Å, and another search could end elsewhere."]}, "run_times": ["structure search with the learned potential PET-MAD and D3 (28 atoms): 92 s on 16 vCPUs (AMD EPYC).", "r²SCAN+rVV10 potentials and edges of a bulk crystal in our DFT code (4 atoms): 8 s on 16 vCPUs (Intel Xeon).", "HSE06 band edges of a bulk crystal in our DFT code (4 atoms): 13 s on 16 vCPUs (AMD EPYC).", "r²SCAN+rVV10 relaxation of a slab in our DFT code, 6 runs (12 to 28 atoms): 17 to 866 s each on 16 vCPUs (AMD EPYC, Intel Xeon).", "r²SCAN+rVV10 single point of a slab in our DFT code, 5 runs (12 to 28 atoms): 14 to 410 s each on 16 vCPUs (AMD EPYC, Intel Xeon)."]}